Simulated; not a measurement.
{"material": "R-3m CuCrO₂(1-102) on P4₂/mnm MgF₂(100)", "family": "junctions of semiconductors and insulators", "design": {"substrate": "MgF2", "film": "CuCrO2", "fit": 1}, "method": "One abrupt interface between two stoichiometric slabs in vacuum, at 0 K, with the film strained to the substrate. Indices are on the axes of each space group's standard setting. Each crystal was relaxed beforehand in r²SCAN+rVV10 in VASP. The learned potential PET-MAD ranked its faces and endings, and with D3 chose the arrangement, and but for magnetic metals and some other magnets set the film's thinning and inner displacements and each slab's far face, which DFT holds as they are. r²SCAN+rVV10 in our DFT code (PAW, 480 eV, dipole correction) relaxed up to 6 Å on each side of the interface, and the same atoms of each slab alone, for up to three pairs of endings. The values are those of the pair with the highest work of separation less the cost of its two cuts, which is the potential's less what the bare slabs gain in DFT. Band edges are those of the unstrained bulk crystals in HSE06, plus any spin–orbit shift from r²SCAN in VASP, lined up by the atoms' potentials in each slab's middle, and followed to the interface along any field there.", "check_against_measurements": {"summary": "The valence offsets were compared with published measurements on 103 pairs, whatever face was measured, and the conduction offsets on 40, many of them derived from measured gaps. They were 0.91 and 0.93 eV off (root mean square). Half of the valence offsets were within 0.38 eV, but 19 missed by over 1 eV, and the worst by 3.9 eV. Sorted afterwards, those with a face that is said to be made neutral by a partly filled plane, or with a warning of a field, did no better than predicting no change, and those with a gap of over 6 eV were about 1.2 eV off. The work and the dipole are unchecked. About a fifth of the library was added after this comparison: most of its magnets, ordered alloys and semimetals, every crystal of over 24 atoms, and those with Pr, Nd or a noble gas.", "properties": {"valence offset": {"bar": "missed, with a mean error in a change of 0.92 eV, against a bar of 0.35 and 1.76 for predicting no change", "least_change_taken_as_resolved": "0.95 eV"}, "conduction offset": {"bar": "missed, with a mean error in a change of 0.70 eV, against a bar of 0.35 and 1.42 for predicting no change", "least_change_taken_as_resolved": "0.95 eV"}}}, "warnings": ["HSE06 can miss a magnet's gap by over 1 eV. It makes those of iron(III)'s and chromium(III)'s oxides too wide, and those of manganese(II)'s compounds too narrow.", "Nothing tests how far the two crystals would react in time, or whether this interface could be grown. Other faces, endings or oxygen contents can give very different values."], "substrate": {"formula": "MgF2", "space_group": "P4_2/mnm", "lattice_lengths_A": [4.586, 4.586, 3.027], "face": "(100)", "cells_in_the_ending": 1, "outer_planes_before_relaxing": "F, Mg at 0.9 Å, F at 1.8 Å, F at 2.3 Å", "on_the_relaxed_bare_face": "each element's outermost atom lies at a depth of 0.0 Å for F and 1.0 Å for Mg", "hse06_gap_eV": 9.63, "r2scan_rvv10_gap_without_spin_orbit_coupling_eV": 8.14, "spin_orbit_coupling_included": false, "bare_ionisation_energy_eV": 11.62, "bare_electron_affinity_eV": 1.98}, "film": {"formula": "CuCrO2", "space_group": "R-3m", "lattice_lengths_A": [2.933, 2.933, 17.195], "face": "(1-102)", "cells_in_the_ending": 1, "outer_planes_before_relaxing": "O, CuCr at 0.5 Å, O at 1.0 Å, O at 2.4 Å", "on_the_relaxed_bare_face": "each element's outermost atom lies at a depth of 0.0 Å for O, 0.4 Å for Cr and 0.5 Å for Cu", "space_group_note": "The group is that without the spins. The cell was relaxed in a magnetic order of lower symmetry.", "note": "The lattice lengths are the unstrained crystal's, and the bare levels the strained film's.", "hse06_gap_eV": 3.26, "r2scan_rvv10_gap_without_spin_orbit_coupling_eV": 1.89, "spin_orbit_coupling_included": false, "bare_ionisation_energy_eV": 5.63, "bare_electron_affinity_eV": 2.37}, "fit": "3 cells of CuCrO₂(1-102) on 4 of MgF₂(100), with [1-10-1] along [001], in 55.5 Å² and 192 atoms; the film is strained by +3.0% and +1.5% in the plane and −1.8% along its normal", "values": {"valence_offset_eV": 5.25, "conduction_offset_eV": -1.12, "work_of_separation_J_per_m2": 0.86, "shortest_distance_across_A": 1.98, "interface_dipole_eV": -0.74, "alignment": "straddling (type I), with the lower conduction edge in CuCrO₂ and the higher valence edge in CuCrO₂"}, "standard_errors": {}, "definitions": {"valence_offset_eV": "The film's valence edge less the substrate's.", "conduction_offset_eV": "The film's conduction edge less the substrate's.", "work_of_separation_J_per_m2": "The energy to part the interface into two relaxed slabs, with the film still strained.", "shortest_distance_across_A": "The shortest distance between an atom of the substrate and one of the film.", "interface_dipole_eV": "How far joining raises the film's levels against the substrate's, from where a common vacuum level puts them."}, "search": ["the learned potential PET-MAD, with D3's dispersion, relaxed 32 placings, and has a work of separation of 0.77 J/m² for this one", "MgF₂ ends, before relaxing and in one cell of its face, in F, Mg at 0.9 Å, F at 1.8 Å, F at 2.3 Å", "CuCrO₂ ends, before relaxing and in one cell of its face, in O, CuCr at 0.5 Å, O at 1.0 Å, O at 2.4 Å", "the potential has no spin, and was given Ga in place of Cr"], "other_endings": [], "bonding": "shortest distance across 1.98 Å (Cr–F, the film's atom first); contacts within 1.17 times their covalent radii and 0.7 Å of both atoms' shortest: Cr–F 3.6 per nm² at 1.98–2.03 Å, O–Mg 3.6 per nm² at 2.07–2.22 Å", "magnetism": ["bulk CuCrO₂ is antiferromagnetic, with 2.8 µB on Cr, which came lowest from 4 collinear starts in VASP's r²SCAN before it was relaxed, though another nearly ties with it; longer and non-collinear orders weren't tried, and the real crystal's may differ", "in our DFT code's spheres, which differ from VASP's, its magnetic atoms nearest the interface have 2.3 to 2.4 µB on Cr, against 2.4 µB on Cr at the bare face; inside the slab they have 2.4 µB on Cr", "CuCrO₂'s cells are counted as magnetic ones, and its slab's moments needn't cancel", "CuCrO₂'s edges leave out spin–orbit coupling", "with spins started as in the bulk, the joined cell has 0.0 µB, and its parts 0.0"], "moments_of_the_structures_atoms_bohr_magnetons": [0.0, -0.0, 0.0, -0.0, 0.0, 0.0, -0.0, 0.0, -0.0, 0.0, 0.0, -0.0, -0.0, 0.0, 0.0, 0.0, -0.0, 0.0, 0.0, 0.0, 0.0, 0.0, 0.0, 0.01, -0.0, 0.0, 0.0, 0.0, -0.0, 0.0, 0.0, -0.0, 0.0, -0.0, 0.0, 0.0, 0.0, 0.0, 0.0, 0.0, 0.0, 0.0, 0.0, 0.0, 0.0, 0.0, 0.0, 0.01, -0.0, -0.0, -0.0, -0.0, -0.0, -0.0, 0.0, 0.0, 0.0, -0.0, -0.0, 0.0, 0.0, 0.0, 0.0, 0.0, 0.0, 0.0, 0.0, 0.0, -0.0, 0.0, 0.0, -0.0, 0.0, 0.0, -0.0, -0.0, -0.0, -0.0, -0.0, -0.0, 0.0, 0.0, 0.0, 0.0, 0.0, 0.0, -0.0, 0.0, -0.0, 0.0, 0.0, 0.0, -0.0, 0.0, 0.0, -0.0, 0.0, 0.01, -2.36, 0.0, 0.0, 2.4, -0.01, -0.0, 0.01, 0.01, -2.39, 0.0, -0.01, 2.39, -0.01, -0.01, 0.01, 0.01, -2.39, 0.01, -0.0, 2.39, -0.01, -0.01, 0.01, 0.02, -2.37, 0.0, 0.0, 2.38, -0.02, 0.0, 0.0, 0.01, -2.36, 0.0, 0.0, 2.4, -0.01, -0.0, 0.01, 0.01, -2.39, 0.0, -0.01, 2.39, -0.01, -0.01, 0.01, 0.01, -2.39, 0.01, -0.0, 2.39, -0.01, -0.01, 0.01, 0.01, -2.4, -0.0, 0.0, 2.3, -0.01, -0.0, 0.0, 0.01, -2.36, 0.0, 0.0, 2.4, -0.01, -0.0, 0.01, 0.01, -2.39, 0.0, -0.01, 2.39, -0.01, -0.01, 0.01, 0.01, -2.39, 0.01, -0.0, 2.39, -0.01, -0.0, 0.0, 0.02, -2.41, 0.0, 0.0, 2.43, -0.01, -0.0], "structure": {"cell_A": [[6.053, 0.0, 0.0], [0.0, 9.173, 0.0], [0.0, 0.0, 50.4]], "symbols": "F Mg F F Mg F F Mg F F Mg F F Mg F F Mg F F Mg F F Mg F F Mg F F Mg F F Mg F F Mg F F Mg F F Mg F F Mg F F Mg F F Mg F F Mg F F Mg F F Mg F F Mg F F Mg F F Mg F F Mg F F Mg F F Mg F F Mg F F Mg F F Mg F F Mg F F Mg F F Mg F O Cu Cr O O Cr Cu O O Cu Cr O O Cr Cu O O Cu Cr O O Cr Cu O O Cu Cr O O Cr Cu O O Cu Cr O O Cr Cu O O Cu Cr O O Cr Cu O O Cu Cr O O Cr Cu O O Cu Cr O O Cr Cu O O Cu Cr O O Cr Cu O O Cu Cr O O Cr Cu O O Cu Cr O O Cr Cu O O Cu Cr O O Cr Cu O", "substrate_atoms": 96, "positions_from_the_learned_potential_A": [[6.05, 1.64, 6.65], [1.51, 2.24, 7.63], [6.05, 3.31, 8.48], [1.51, 0.95, 9.09], [6.05, 0.0, 9.97], [1.51, 3.66, 10.86], [0.0, 1.37, 11.38], [1.51, 2.29, 12.28], [0.0, 3.2, 13.18], [1.51, 0.9, 13.67], [0.0, 0.0, 14.57], [1.51, 3.68, 15.48], [0.0, 1.39, 15.96], [1.51, 2.29, 16.86], [0.0, 3.2, 17.77], [1.51, 0.9, 18.25], [0.0, 0.0, 19.16], [1.51, 3.67, 20.0], [6.05, 1.39, 20.52], [1.49, 2.31, 21.37], [0.02, 3.3, 22.28], [1.47, 1.05, 22.84], [6.02, 0.19, 23.94], [1.7, 3.24, 24.54], [6.05, 6.22, 6.65], [1.51, 6.82, 7.63], [6.05, 7.89, 8.48], [1.51, 5.54, 9.09], [6.05, 4.59, 9.97], [1.51, 8.25, 10.86], [0.0, 5.96, 11.38], [1.51, 6.88, 12.28], [0.0, 7.78, 13.18], [1.51, 5.49, 13.67], [0.0, 4.59, 14.57], [1.51, 8.27, 15.48], [0.0, 5.97, 15.96], [1.51, 6.88, 16.86], [0.0, 7.78, 17.77], [1.51, 5.49, 18.25], [0.0, 4.59, 19.16], [1.51, 8.24, 20.11], [0.0, 5.91, 20.69], [1.49, 6.86, 21.57], [0.01, 7.83, 22.52], [1.5, 5.51, 23.24], [6.02, 4.34, 23.96], [1.7, 8.69, 24.71], [3.03, 1.64, 6.65], [4.54, 2.24, 7.63], [3.03, 3.31, 8.48], [4.54, 0.95, 9.09], [3.03, 0.0, 9.97], [4.54, 3.66, 10.86], [3.03, 1.37, 11.38], [4.54, 2.29, 12.28], [3.03, 3.2, 13.18], [4.54, 0.9, 13.67], [3.03, 0.0, 14.57], [4.54, 3.68, 15.48], [3.03, 1.39, 15.96], [4.54, 2.29, 16.86], [3.03, 3.2, 17.77], [4.54, 0.9, 18.25], [3.03, 0.0, 19.16], [4.55, 3.68, 20.01], [3.03, 1.35, 20.57], [4.57, 2.34, 21.38], [3.01, 3.28, 22.14], [4.6, 1.07, 22.82], [3.05, 0.14, 23.53], [4.42, 3.34, 24.46], [3.03, 6.22, 6.65], [4.54, 6.82, 7.63], [3.03, 7.89, 8.48], [4.54, 5.54, 9.09], [3.03, 4.59, 9.97], [4.54, 8.25, 10.86], [3.03, 5.96, 11.38], [4.54, 6.88, 12.28], [3.03, 7.78, 13.18], [4.54, 5.49, 13.67], [3.03, 4.59, 14.57], [4.54, 8.27, 15.48], [3.03, 5.97, 15.96], [4.54, 6.88, 16.86], [3.03, 7.78, 17.77], [4.54, 5.49, 18.25], [3.03, 4.59, 19.16], [4.55, 8.24, 20.11], [3.02, 5.89, 20.7], [4.56, 6.86, 21.57], [3.02, 7.78, 22.39], [4.55, 5.55, 23.15], [3.05, 4.37, 23.66], [4.37, 8.72, 24.73], [1.85, 8.96, 43.75], [3.64, 8.97, 43.23], [0.84, 7.43, 43.22], [5.5, 8.98, 42.88], [1.04, 7.44, 41.31], [5.84, 8.97, 40.92], [2.84, 7.44, 40.86], [4.64, 7.45, 40.43], [0.22, 8.95, 38.99], [2.03, 8.99, 38.51], [5.06, 7.47, 38.51], [3.84, 9.04, 38.02], [5.57, 7.42, 36.6], [4.35, 9.0, 36.12], [1.32, 7.47, 36.12], [3.13, 7.51, 35.63], [4.86, 8.95, 34.22], [0.62, 8.99, 33.73], [3.64, 7.47, 33.73], [2.43, 9.04, 33.25], [4.15, 7.42, 31.83], [2.94, 9.0, 31.34], [5.96, 7.47, 31.34], [1.71, 7.49, 30.87], [3.36, 9.01, 29.43], [5.16, 9.02, 28.95], [2.15, 7.48, 28.97], [0.92, 9.03, 28.51], [2.53, 7.43, 27.06], [1.22, 8.96, 26.6], [4.38, 7.38, 26.74], [0.1, 7.43, 26.23], [1.85, 5.9, 43.75], [3.64, 5.91, 43.23], [0.84, 4.37, 43.22], [5.5, 5.92, 42.88], [1.04, 4.38, 41.31], [5.84, 5.91, 40.92], [2.84, 4.39, 40.86], [4.64, 4.39, 40.43], [0.22, 5.89, 38.99], [2.03, 5.94, 38.51], [5.06, 4.41, 38.51], [3.84, 5.99, 38.02], [5.57, 4.36, 36.6], [4.35, 5.94, 36.12], [1.32, 4.41, 36.12], [3.13, 4.46, 35.63], [4.86, 5.89, 34.22], [0.62, 5.94, 33.73], [3.64, 4.41, 33.73], [2.43, 5.99, 33.25], [4.15, 4.36, 31.83], [2.94, 5.94, 31.34], [5.96, 4.41, 31.34], [1.71, 4.4, 30.86], [3.35, 5.93, 29.45], [5.14, 5.93, 28.99], [2.13, 4.39, 28.93], [0.9, 5.92, 28.6], [2.52, 4.46, 26.97], [1.16, 5.97, 26.71], [4.39, 4.53, 26.69], [0.11, 4.52, 26.02], [1.85, 2.84, 43.75], [3.64, 2.85, 43.23], [0.84, 1.31, 43.22], [5.5, 2.86, 42.88], [1.04, 1.33, 41.31], [5.84, 2.86, 40.92], [2.84, 1.33, 40.86], [4.64, 1.33, 40.43], [0.22, 2.83, 38.99], [2.03, 2.88, 38.51], [5.06, 1.35, 38.51], [3.84, 2.93, 38.02], [5.57, 1.31, 36.6], [4.35, 2.88, 36.12], [1.32, 1.35, 36.12], [3.13, 1.4, 35.63], [4.86, 2.83, 34.22], [0.62, 2.88, 33.73], [3.64, 1.35, 33.73], [2.43, 2.93, 33.25], [4.15, 1.31, 31.83], [2.94, 2.88, 31.34], [5.96, 1.35, 31.34], [1.71, 1.38, 30.84], [3.36, 2.88, 29.41], [5.14, 2.87, 28.88], [2.14, 1.37, 28.9], [0.9, 2.88, 28.41], [2.55, 1.36, 26.95], [1.23, 2.87, 26.46], [4.42, 1.37, 26.6], [0.14, 1.31, 25.91]], "relaxed_positions_A": [[6.05, 1.64, 6.65], [1.51, 2.24, 7.63], [6.05, 3.31, 8.48], [1.51, 0.95, 9.09], [6.05, 0.0, 9.97], [1.51, 3.66, 10.86], [0.0, 1.37, 11.38], [1.51, 2.29, 12.28], [0.0, 3.2, 13.18], [1.51, 0.9, 13.67], [0.0, 0.0, 14.57], [1.51, 3.68, 15.48], [0.0, 1.39, 15.96], [1.51, 2.29, 16.86], [0.0, 3.2, 17.77], [1.51, 0.9, 18.25], [0.0, 0.0, 19.16], [1.5, 3.66, 19.98], [6.05, 1.41, 20.51], [1.49, 2.32, 21.38], [0.02, 3.32, 22.27], [1.47, 1.05, 22.85], [6.01, 0.22, 24.0], [1.66, 3.23, 24.5], [6.05, 6.22, 6.65], [1.51, 6.82, 7.63], [6.05, 7.89, 8.48], [1.51, 5.54, 9.09], [6.05, 4.59, 9.97], [1.51, 8.25, 10.86], [0.0, 5.96, 11.38], [1.51, 6.88, 12.28], [0.0, 7.78, 13.18], [1.51, 5.49, 13.67], [0.0, 4.59, 14.57], [1.51, 8.27, 15.48], [0.0, 5.97, 15.96], [1.51, 6.88, 16.86], [0.0, 7.78, 17.77], [1.51, 5.49, 18.25], [0.0, 4.59, 19.16], [1.5, 8.23, 20.1], [0.0, 5.92, 20.68], [1.48, 6.86, 21.6], [0.0, 7.84, 22.51], [1.5, 5.53, 23.25], [6.02, 4.33, 24.0], [1.67, 8.66, 24.69], [3.03, 1.64, 6.65], [4.54, 2.24, 7.63], [3.03, 3.31, 8.48], [4.54, 0.95, 9.09], [3.03, 0.0, 9.97], [4.54, 3.66, 10.86], [3.03, 1.37, 11.38], [4.54, 2.29, 12.28], [3.03, 3.2, 13.18], [4.54, 0.9, 13.67], [3.03, 0.0, 14.57], [4.54, 3.68, 15.48], [3.03, 1.39, 15.96], [4.54, 2.29, 16.86], [3.03, 3.2, 17.77], [4.54, 0.9, 18.25], [3.03, 0.0, 19.16], [4.55, 3.67, 19.99], [3.03, 1.36, 20.56], [4.56, 2.35, 21.4], [3.01, 3.31, 22.13], [4.58, 1.06, 22.83], [3.04, 0.13, 23.55], [4.42, 3.31, 24.42], [3.03, 6.22, 6.65], [4.54, 6.82, 7.63], [3.03, 7.89, 8.48], [4.54, 5.54, 9.09], [3.03, 4.59, 9.97], [4.54, 8.25, 10.86], [3.03, 5.96, 11.38], [4.54, 6.88, 12.28], [3.03, 7.78, 13.18], [4.54, 5.49, 13.67], [3.03, 4.59, 14.57], [4.54, 8.27, 15.48], [3.03, 5.97, 15.96], [4.54, 6.88, 16.86], [3.03, 7.78, 17.77], [4.54, 5.49, 18.25], [3.03, 4.59, 19.16], [4.55, 8.23, 20.09], [3.02, 5.9, 20.7], [4.56, 6.87, 21.59], [3.01, 7.81, 22.37], [4.54, 5.55, 23.14], [3.04, 4.38, 23.7], [4.38, 8.63, 24.68], [1.82, 8.96, 43.71], [3.61, 8.97, 43.18], [0.81, 7.43, 43.17], [5.46, 8.98, 42.84], [1.0, 7.45, 41.26], [5.81, 8.98, 40.87], [2.8, 7.45, 40.81], [4.6, 7.45, 40.38], [0.19, 8.95, 38.94], [2.0, 9.0, 38.46], [5.02, 7.47, 38.46], [3.81, 9.05, 37.97], [5.53, 7.43, 36.56], [4.32, 9.0, 36.07], [1.29, 7.47, 36.07], [3.1, 7.52, 35.59], [4.83, 8.95, 34.17], [0.58, 9.0, 33.68], [3.61, 7.47, 33.68], [2.39, 9.05, 33.2], [4.12, 7.43, 31.78], [2.9, 9.0, 31.3], [5.93, 7.47, 31.3], [1.68, 7.47, 30.86], [3.35, 9.0, 29.37], [5.15, 9.02, 28.91], [2.13, 7.48, 28.95], [0.91, 9.02, 28.51], [2.56, 7.45, 27.04], [1.29, 8.96, 26.61], [4.4, 7.42, 26.76], [0.12, 7.43, 26.31], [1.82, 5.9, 43.71], [3.61, 5.92, 43.18], [0.81, 4.37, 43.17], [5.46, 5.93, 42.84], [1.0, 4.39, 41.26], [5.81, 5.92, 40.87], [2.8, 4.39, 40.81], [4.6, 4.39, 40.38], [0.19, 5.9, 38.94], [2.0, 5.94, 38.46], [5.02, 4.42, 38.46], [3.81, 5.99, 37.97], [5.53, 4.37, 36.56], [4.32, 5.95, 36.07], [1.29, 4.41, 36.07], [3.1, 4.46, 35.59], [4.83, 5.9, 34.17], [0.58, 5.94, 33.68], [3.61, 4.42, 33.68], [2.39, 5.99, 33.2], [4.12, 4.37, 31.78], [2.9, 5.95, 31.3], [5.93, 4.41, 31.3], [1.68, 4.4, 30.83], [3.34, 5.93, 29.38], [5.13, 5.93, 28.92], [2.14, 4.4, 28.9], [0.9, 5.92, 28.55], [2.55, 4.41, 26.94], [1.24, 5.98, 26.68], [4.41, 4.48, 26.69], [0.11, 4.52, 26.05], [1.82, 2.85, 43.71], [3.61, 2.86, 43.18], [0.81, 1.32, 43.17], [5.46, 2.87, 42.84], [1.0, 1.33, 41.26], [5.81, 2.86, 40.87], [2.8, 1.34, 40.81], [4.6, 1.34, 40.38], [0.19, 2.84, 38.94], [2.0, 2.88, 38.46], [5.02, 1.36, 38.46], [3.81, 2.93, 37.97], [5.53, 1.31, 36.56], [4.32, 2.89, 36.07], [1.29, 1.36, 36.07], [3.1, 1.4, 35.59], [4.83, 2.84, 34.17], [0.58, 2.88, 33.68], [3.61, 1.36, 33.68], [2.39, 2.93, 33.2], [4.12, 1.31, 31.78], [2.9, 2.89, 31.3], [5.93, 1.36, 31.3], [1.68, 1.36, 30.82], [3.37, 2.88, 29.36], [5.15, 2.86, 28.85], [2.14, 1.36, 28.88], [0.91, 2.87, 28.39], [2.57, 1.37, 26.92], [1.28, 2.89, 26.47], [4.43, 1.38, 26.61], [0.13, 1.29, 25.94]], "largest_force_eV_per_A": 0.066}, "run_times": ["structure search with the learned potential PET-MAD and D3 (192 atoms): 379 s on 16 vCPUs (AMD EPYC).", "r²SCAN+rVV10 potentials and edges of a bulk crystal in our DFT code, 2 runs (6 to 8 atoms): 3 to 12 s each on 16 vCPUs (AMD EPYC).", "HSE06 band edges of a bulk crystal in our DFT code, 2 runs (6 to 8 atoms): 5 to 13 s each on 16 vCPUs (AMD EPYC, Intel Xeon).", "r²SCAN+rVV10 relaxation of a slab in our DFT code, 3 runs (96 to 192 atoms): 56 to 3,807 s each on 16 vCPUs (AMD EPYC, Intel Xeon).", "r²SCAN+rVV10 single point of a slab in our DFT code, 3 runs (96 to 192 atoms): 29 to 517 s each on 16 vCPUs (Intel Xeon)."]}